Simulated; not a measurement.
{"series": "On the (10-14) face of a dichloride of the CdCl₂ type, a metal atom takes 1 CH₃CN", "what_changes": "the compound", "about": "These values are gathered from the members' own records, and the series may have further members that aren't given here. A pair of members is compared in the methods that have both. The methods disagree on it if two put it in opposite orders, each by more than any stated margin, and it's otherwise too close to tell if one is within that margin. Signs are counted likewise. A percentage is null where the mean size is within the margin. Agreement between methods doesn't show that they're right.", "quantities": [{"quantity": "the energy to take up the last ligand, in eV", "methods_and_checks": ["A model of a step in thermal atomic layer etching. Materials and reagents are varied systematically, so this pair needn't be a known or workable etch. Each value is the energy of its equation's right side less the left, so a large positive one is a very unfavourable step. What isn't in square brackets is a gas. Each gas is the one written molecule, though some would condense or form dimers, as those of Al and Ga do strongly. Plane-wave PAW DFT, with no zero-point terms. Learned potentials proposed the structures, r²SCAN+rVV10 converged them, and any other method is a single point on those. RPBE has no dispersion term, so can put a state that dispersion binds, as it does a large adsorbed molecule, far too high. This sort of step hasn't been checked against measurements on surfaces. With two or more ligands on the atom, one search alone can miss a far lower form. "], "members": [{"member": "CoCl₂", "note": "[surface] + CH₃CN → [Co with 1 CH₃CN]. HSE06-D3(BJ) is less sure here.", "r²SCAN+rVV10": -0.83, "HSE06-D3(BJ)": -0.77, "rev-vdW-DF2": -0.72, "RPBE": -0.27, "ωB97M-V": -0.79}, {"member": "FeCl₂", "note": "[surface] + CH₃CN → [Fe with 1 CH₃CN]. HSE06-D3(BJ), RPBE and rev-vdW-DF2 are less sure here. Its own record lists a doubt.", "r²SCAN+rVV10": -0.81, "HSE06-D3(BJ)": -0.78, "rev-vdW-DF2": -0.69, "RPBE": -0.3}, {"member": "MgCl₂", "note": "[surface] + CH₃CN → [Mg with 1 CH₃CN].", "r²SCAN+rVV10": -0.92, "HSE06-D3(BJ)": -0.9, "rev-vdW-DF2": -0.84, "RPBE": -0.47, "ωB97M-V": -0.91}, {"member": "MnCl₂", "note": "[surface] + CH₃CN → [Mn with 1 CH₃CN].", "r²SCAN+rVV10": -0.88, "HSE06-D3(BJ)": -0.83, "rev-vdW-DF2": -0.78, "RPBE": -0.34, "ωB97M-V": -0.86}, {"member": "NiCl₂", "note": "[surface] + CH₃CN → [Ni with 1 CH₃CN].", "r²SCAN+rVV10": -0.91, "HSE06-D3(BJ)": -0.8, "rev-vdW-DF2": -0.8, "RPBE": -0.36, "ωB97M-V": -0.83}], "agreement": {"margin": 0.03, "all methods but RPBE": {"on_each_member's_sign": {"agree": 5, "disagree": 0}, "on_each_pair's_order": {"agree": 5, "disagree": 0, "too_close_to_tell": 5}}, "all methods": {"on_each_member's_sign": {"agree": 5, "disagree": 0}, "on_each_pair's_order": {"agree": 5, "disagree": 0, "too_close_to_tell": 5}}, "HSE06-D3(BJ) against r²SCAN+rVV10": {"on_each_member's_sign": {"agree": 5, "disagree": 0}, "on_each_pair's_order": {"agree": 5, "disagree": 0, "too_close_to_tell": 5}, "mean_difference": 0.054, "mean_absolute_difference_as_percent_of_the_mean_size": 6.2, "mean_absolute_difference_in_changes_between_members_as_percent_of_their_mean_size": 70.0}, "rev-vdW-DF2 against r²SCAN+rVV10": {"on_each_member's_sign": {"agree": 5, "disagree": 0}, "on_each_pair's_order": {"agree": 7, "disagree": 0, "too_close_to_tell": 3}, "mean_difference": 0.104, "mean_absolute_difference_as_percent_of_the_mean_size": 12.0, "mean_absolute_difference_in_changes_between_members_as_percent_of_their_mean_size": 30.0}, "ωB97M-V against r²SCAN+rVV10": {"on_each_member's_sign": {"agree": 4, "disagree": 0}, "on_each_pair's_order": {"agree": 4, "disagree": 0, "too_close_to_tell": 2}, "mean_difference": 0.0375, "mean_absolute_difference_as_percent_of_the_mean_size": 4.2, "mean_absolute_difference_in_changes_between_members_as_percent_of_their_mean_size": 76.7}, "RPBE against r²SCAN+rVV10": {"on_each_member's_sign": {"agree": 5, "disagree": 0}, "on_each_pair's_order": {"agree": 7, "disagree": 0, "too_close_to_tell": 3}, "mean_difference": 0.522, "mean_absolute_difference_as_percent_of_the_mean_size": 60.0, "mean_absolute_difference_in_changes_between_members_as_percent_of_their_mean_size": 86.7}}}, {"quantity": "the energy for the atom to leave with its ligands, in eV", "methods_and_checks": ["A model of a step in thermal atomic layer etching. Materials and reagents are varied systematically, so this pair needn't be a known or workable etch. Each value is the energy of its equation's right side less the left, so a large positive one is a very unfavourable step. What isn't in square brackets is a gas. Each gas is the one written molecule, though some would condense or form dimers, as those of Al and Ga do strongly. Plane-wave PAW DFT, with no zero-point terms. Learned potentials proposed the structures, r²SCAN+rVV10 converged them, and any other method is a single point on those. RPBE has no dispersion term, so can put a state that dispersion binds, as it does a large adsorbed molecule, far too high. This sort of step hasn't been checked against measurements on surfaces. With two or more ligands on the atom, one search alone can miss a far lower form. "], "members": [{"member": "CoCl₂", "note": "[Co with 1 CH₃CN] → [vacancy] + CoCl₂(CH₃CN). HSE06-D3(BJ) is less sure here.", "r²SCAN+rVV10": 2.66, "HSE06-D3(BJ)": 2.86, "rev-vdW-DF2": 1.87, "RPBE": 0.43, "ωB97M-V": 3.06}, {"member": "FeCl₂", "note": "[Fe with 1 CH₃CN] → [vacancy] + FeCl₂(CH₃CN). HSE06-D3(BJ), RPBE and rev-vdW-DF2 are less sure here. Its own record lists a doubt.", "r²SCAN+rVV10": 2.14, "HSE06-D3(BJ)": 3.36, "rev-vdW-DF2": 1.21, "RPBE": -0.25}, {"member": "MgCl₂", "note": "[Mg with 1 CH₃CN] → [vacancy] + MgCl₂(CH₃CN).", "r²SCAN+rVV10": 3.16, "HSE06-D3(BJ)": 3.27, "rev-vdW-DF2": 2.88, "RPBE": 1.57, "ωB97M-V": 3.22}, {"member": "MnCl₂", "note": "[Mn with 1 CH₃CN] → [vacancy] + MnCl₂(CH₃CN).", "r²SCAN+rVV10": 2.8, "HSE06-D3(BJ)": 2.99, "rev-vdW-DF2": 2.29, "RPBE": 0.8, "ωB97M-V": 3.07}, {"member": "NiCl₂", "note": "[Ni with 1 CH₃CN] → [vacancy] + NiCl₂(CH₃CN).", "r²SCAN+rVV10": 3.31, "HSE06-D3(BJ)": 3.15, "rev-vdW-DF2": 2.75, "RPBE": 1.16, "ωB97M-V": 3.38}], "agreement": {"margin": 0.03, "all methods but RPBE": {"on_each_member's_sign": {"agree": 5, "disagree": 0}, "on_each_pair's_order": {"agree": 4, "disagree": 5, "too_close_to_tell": 1}}, "all methods": {"on_each_member's_sign": {"agree": 4, "disagree": 1}, "on_each_pair's_order": {"agree": 4, "disagree": 5, "too_close_to_tell": 1}}, "HSE06-D3(BJ) against r²SCAN+rVV10": {"on_each_member's_sign": {"agree": 5, "disagree": 0}, "on_each_pair's_order": {"agree": 5, "disagree": 5}, "mean_difference": 0.312, "mean_absolute_difference_as_percent_of_the_mean_size": 13.4, "mean_absolute_difference_in_changes_between_members_as_percent_of_their_mean_size": 100.4}, "rev-vdW-DF2 against r²SCAN+rVV10": {"on_each_member's_sign": {"agree": 5, "disagree": 0}, "on_each_pair's_order": {"agree": 9, "disagree": 1}, "mean_difference": -0.614, "mean_absolute_difference_as_percent_of_the_mean_size": 21.8, "mean_absolute_difference_in_changes_between_members_as_percent_of_their_mean_size": 55.6}, "ωB97M-V against r²SCAN+rVV10": {"on_each_member's_sign": {"agree": 4, "disagree": 0}, "on_each_pair's_order": {"agree": 5, "disagree": 0, "too_close_to_tell": 1}, "mean_difference": 0.2, "mean_absolute_difference_as_percent_of_the_mean_size": 6.7, "mean_absolute_difference_in_changes_between_members_as_percent_of_their_mean_size": 52.8}, "RPBE against r²SCAN+rVV10": {"on_each_member's_sign": {"agree": 4, "disagree": 1}, "on_each_pair's_order": {"agree": 9, "disagree": 1}, "mean_difference": -2.07, "mean_absolute_difference_as_percent_of_the_mean_size": 73.6, "mean_absolute_difference_in_changes_between_members_as_percent_of_their_mean_size": 64.4}}}, {"quantity": "the energy of the whole removal from this site, in eV", "methods_and_checks": ["A model of a step in thermal atomic layer etching. Materials and reagents are varied systematically, so this pair needn't be a known or workable etch. Each value is the energy of its equation's right side less the left, so a large positive one is a very unfavourable step. What isn't in square brackets is a gas. Each gas is the one written molecule, though some would condense or form dimers, as those of Al and Ga do strongly. Plane-wave PAW DFT, with no zero-point terms. Learned potentials proposed the structures, r²SCAN+rVV10 converged them, and any other method is a single point on those. RPBE has no dispersion term, so can put a state that dispersion binds, as it does a large adsorbed molecule, far too high. This sort of step hasn't been checked against measurements on surfaces. With two or more ligands on the atom, one search alone can miss a far lower form. "], "members": [{"member": "CoCl₂", "note": "[surface] + CH₃CN → [vacancy] + CoCl₂(CH₃CN). HSE06-D3(BJ) is less sure here.", "r²SCAN+rVV10": 1.83, "HSE06-D3(BJ)": 2.1, "rev-vdW-DF2": 1.15, "RPBE": 0.16, "ωB97M-V": 2.27}, {"member": "FeCl₂", "note": "[surface] + CH₃CN → [vacancy] + FeCl₂(CH₃CN). HSE06-D3(BJ), RPBE and rev-vdW-DF2 are less sure here. Its own record lists a doubt.", "r²SCAN+rVV10": 1.33, "HSE06-D3(BJ)": 2.58, "rev-vdW-DF2": 0.52, "RPBE": -0.55}, {"member": "MgCl₂", "note": "[surface] + CH₃CN → [vacancy] + MgCl₂(CH₃CN).", "r²SCAN+rVV10": 2.24, "HSE06-D3(BJ)": 2.38, "rev-vdW-DF2": 2.04, "RPBE": 1.1, "ωB97M-V": 2.31}, {"member": "MnCl₂", "note": "[surface] + CH₃CN → [vacancy] + MnCl₂(CH₃CN).", "r²SCAN+rVV10": 1.92, "HSE06-D3(BJ)": 2.15, "rev-vdW-DF2": 1.51, "RPBE": 0.46, "ωB97M-V": 2.21}, {"member": "NiCl₂", "note": "[surface] + CH₃CN → [vacancy] + NiCl₂(CH₃CN).", "r²SCAN+rVV10": 2.4, "HSE06-D3(BJ)": 2.35, "rev-vdW-DF2": 1.95, "RPBE": 0.8, "ωB97M-V": 2.55}], "agreement": {"margin": 0.03, "all methods but RPBE": {"on_each_member's_sign": {"agree": 5, "disagree": 0}, "on_each_pair's_order": {"agree": 4, "disagree": 6}}, "all methods": {"on_each_member's_sign": {"agree": 4, "disagree": 1}, "on_each_pair's_order": {"agree": 4, "disagree": 6}}, "HSE06-D3(BJ) against r²SCAN+rVV10": {"on_each_member's_sign": {"agree": 5, "disagree": 0}, "on_each_pair's_order": {"agree": 5, "disagree": 4, "too_close_to_tell": 1}, "mean_difference": 0.368, "mean_absolute_difference_as_percent_of_the_mean_size": 20.0, "mean_absolute_difference_in_changes_between_members_as_percent_of_their_mean_size": 107.1}, "rev-vdW-DF2 against r²SCAN+rVV10": {"on_each_member's_sign": {"agree": 5, "disagree": 0}, "on_each_pair's_order": {"agree": 9, "disagree": 1}, "mean_difference": -0.51, "mean_absolute_difference_as_percent_of_the_mean_size": 26.2, "mean_absolute_difference_in_changes_between_members_as_percent_of_their_mean_size": 58.4}, "ωB97M-V against r²SCAN+rVV10": {"on_each_member's_sign": {"agree": 4, "disagree": 0}, "on_each_pair's_order": {"agree": 5, "disagree": 1}, "mean_difference": 0.237, "mean_absolute_difference_as_percent_of_the_mean_size": 11.3, "mean_absolute_difference_in_changes_between_members_as_percent_of_their_mean_size": 61.6}, "RPBE against r²SCAN+rVV10": {"on_each_member's_sign": {"agree": 4, "disagree": 1}, "on_each_pair's_order": {"agree": 9, "disagree": 1}, "mean_difference": -1.55, "mean_absolute_difference_as_percent_of_the_mean_size": 79.7, "mean_absolute_difference_in_changes_between_members_as_percent_of_their_mean_size": 66.3}}}, {"quantity": "the energy of the whole removal from the bulk crystal, in eV", "methods_and_checks": ["A model of a step in thermal atomic layer etching. Materials and reagents are varied systematically, so this pair needn't be a known or workable etch. Each value is the energy of its equation's right side less the left, so a large positive one is a very unfavourable step. What isn't in square brackets is a gas. Each gas is the one written molecule, though some would condense or form dimers, as those of Al and Ga do strongly. Plane-wave PAW DFT, with no zero-point terms. Learned potentials proposed the structures, r²SCAN+rVV10 converged them, and any other method is a single point on those. RPBE has no dispersion term, so can put a state that dispersion binds, as it does a large adsorbed molecule, far too high. This sort of step hasn't been checked against measurements on surfaces. With two or more ligands on the atom, one search alone can miss a far lower form. "], "members": [{"member": "CoCl₂", "note": "[Co's share of the crystal] + CH₃CN → CoCl₂(CH₃CN).", "r²SCAN+rVV10": 1.29, "HSE06-D3(BJ)": 1.42, "rev-vdW-DF2": 0.91, "RPBE": 0.05, "ωB97M-V": 1.54}, {"member": "FeCl₂", "note": "[Fe's share of the crystal] + CH₃CN → FeCl₂(CH₃CN). Its own record lists a doubt.", "r²SCAN+rVV10": 1.07, "HSE06-D3(BJ)": 1.29, "rev-vdW-DF2": 0.89, "RPBE": -0.06}, {"member": "MgCl₂", "note": "[Mg's share of the crystal] + CH₃CN → MgCl₂(CH₃CN).", "r²SCAN+rVV10": 1.57, "HSE06-D3(BJ)": 1.68, "rev-vdW-DF2": 1.38, "RPBE": 0.65, "ωB97M-V": 1.62}, {"member": "MnCl₂", "note": "[Mn's share of the crystal] + CH₃CN → MnCl₂(CH₃CN).", "r²SCAN+rVV10": 1.4, "HSE06-D3(BJ)": 1.55, "rev-vdW-DF2": 1.1, "RPBE": 0.26, "ωB97M-V": 1.59}, {"member": "NiCl₂", "note": "[Ni's share of the crystal] + CH₃CN → NiCl₂(CH₃CN).", "r²SCAN+rVV10": 1.59, "HSE06-D3(BJ)": 1.61, "rev-vdW-DF2": 1.23, "RPBE": 0.3, "ωB97M-V": 1.7}], "agreement": {"margin": 0.03, "all methods but RPBE": {"on_each_member's_sign": {"agree": 5, "disagree": 0}, "on_each_pair's_order": {"agree": 7, "disagree": 1, "too_close_to_tell": 2}}, "all methods": {"on_each_member's_sign": {"agree": 4, "disagree": 1}, "on_each_pair's_order": {"agree": 7, "disagree": 1, "too_close_to_tell": 2}}, "HSE06-D3(BJ) against r²SCAN+rVV10": {"on_each_member's_sign": {"agree": 5, "disagree": 0}, "on_each_pair's_order": {"agree": 9, "disagree": 0, "too_close_to_tell": 1}, "mean_difference": 0.126, "mean_absolute_difference_as_percent_of_the_mean_size": 9.1, "mean_absolute_difference_in_changes_between_members_as_percent_of_their_mean_size": 33.3}, "rev-vdW-DF2 against r²SCAN+rVV10": {"on_each_member's_sign": {"agree": 5, "disagree": 0}, "on_each_pair's_order": {"agree": 8, "disagree": 0, "too_close_to_tell": 2}, "mean_difference": -0.282, "mean_absolute_difference_as_percent_of_the_mean_size": 20.4, "mean_absolute_difference_in_changes_between_members_as_percent_of_their_mean_size": 43.2}, "ωB97M-V against r²SCAN+rVV10": {"on_each_member's_sign": {"agree": 4, "disagree": 0}, "on_each_pair's_order": {"agree": 4, "disagree": 0, "too_close_to_tell": 2}, "mean_difference": 0.15, "mean_absolute_difference_as_percent_of_the_mean_size": 10.3, "mean_absolute_difference_in_changes_between_members_as_percent_of_their_mean_size": 63.6}, "RPBE against r²SCAN+rVV10": {"on_each_member's_sign": {"agree": 4, "disagree": 1}, "on_each_pair's_order": {"agree": 9, "disagree": 0, "too_close_to_tell": 1}, "mean_difference": -1.14, "mean_absolute_difference_as_percent_of_the_mean_size": 82.7, "mean_absolute_difference_in_changes_between_members_as_percent_of_their_mean_size": 64.4}}}]}